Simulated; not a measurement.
{"what": "One Ar atom of 25 eV hits fluorinated monoclinic HfO₂(-111), with 18.3 F per nm², at 55° from the normal, as an ion from a plasma would", "aimed_at": "point 2 of an evenly scattered sequence, travelling at 36° from the x axis", "series": "Other records change one of the energy, the projectile, the angle, the aim and the surface.", "method": "Born–Oppenheimer dynamics on r²SCAN forces from plane-wave PAW DFT in VASP, at a cutoff of 400 eV, with the PAW files F_GW_new, Hf_sv_GW, O_GW_new and Ar_GW, the Γ point, Gaussian smearing of 0.08 eV and no dipole correction. Our script moved the atoms by velocity Verlet, with a varying time step. The slab was relaxed in r²SCAN, to forces of 0.04 eV/Å, and starts at rest, with no thermal or zero-point motion. The Ar arrives as a neutral atom with 25 eV far from the surface, and stands for an ion that has been neutralised on its way in. The atoms at the slab's back are on weak springs, with friction and a mass of at least 16 daltons, so that they take up the shock as a deep solid would. Atoms over 4.6 Å to the side of the first contact have a weaker friction, which takes up what would have spread sideways, unless the projectile has touched them or they're off their sites. Spin-polarised states are tried as atoms come loose. They're also tried every 70 steps while a bond is broken. From 184 fs on, up to 32 more trials come every four steps while a recoil of B, C, N, O, S, Se, Mo or W that has been torn from its bonds has no moment, or has come back with a high spin (when a lower one is tried), and up to 20 of them every ten steps while a bond is broken and there's no spin. A torn recoil counts as loose. If a trial's state is lower, and the atom or group that gains the moment is loose, that gets the difference back as motion, having been pulled back by too high a state. Otherwise the difference is lost. Whatever comes clear of the slab is taken out of the cell, and its energy is corrected for the rest of its way by calculating it and the slab apart. The run ends 60 fs after the last atom had 1 eV or was on its way out, or at a limit of time or steps. It goes on for up to 510 fs after the hardest collision while a halogen, or a projectile heavier than He, is driven in and most of the energy is potential, since it may then rebound. If a bond has changed, an atom other than H is over 2 Å from its place, or the slab has gained or lost an atom, it's then relaxed with its back held, which is a sudden quench.", "surface": "The slab was cut from the bulk crystal, with 3 trilayers, of which the lowest is held. Some of the top layer's O were each exchanged for two F, at places that were sought with the learned potential PET-MAD and ranked in r²SCAN+rVV10. That layer is an oxyfluoride, with about a quarter of the F below the surface. Its back has the same ending, which is held too. The cell is Hf₃₆O₄₈F₄₈, over 131 Å², and 10.8 Å thick. Here only 45 atoms count as its back, and the rest are free.", "known_errors": "This is one trajectory, and no yield or mean. The first collision changes smoothly with the aim and the energy, but what leaves and what damage stays can change wholly with a shift of a few tenths of an Å, as a real surface's vibrations would bring. The surface is undamaged, where one under a plasma is soon disordered. The electrons stay in their ground state, so an ion's neutralisation energy and any heating of the electrons are left out. Along the part of its path that lies no more than 1 Å outside the slab, Lindhard and Scharff's formula puts the projectile's loss to them at 1.8 eV (7% of its energy), which is only a rough guide for so slow an atom, and ignores the slab's gap, which should lessen it. The usual cells' sizes and frictions were tested with the learned potential NEP89 and a ZBL repulsion, on 780 impacts of Ar at 25 to 75 eV on 13 surfaces, against cells of about 800 to 1,500 atoms, which for the amorphous ones were wider but no deeper. The projectile's fate was the same in 97%, and the energy that it kept differed by a mean 0.4% of the impact's. Where either cell lost an atom off its top, both lost as many in about 70%. The counts of broken bonds differed by 28% of their mean. This sort of impact hasn't been checked against measurements.", "doubts": ["Some of these results are doubtful; see the notes after them."], "depths": "Depths count down from the host's top, which is the highest atom of its own elements in the slab at rest, outside any loose molecule, and are negative above that. Bonds are judged by distance.", "first_atoms_near_the_line_of_flight_in_r²SCAN": [{"atom": "F", "depth_Å": -1.19, "off_the_line_by_Å": 1.85, "bonded_to": "1 Hf", "its_shortest_bond_Å": 1.89, "Bader_charge_e": -0.65}, {"atom": "F", "depth_Å": -0.89, "off_the_line_by_Å": 0.91, "bonded_to": "3 Hf", "its_shortest_bond_Å": 2.04, "Bader_charge_e": -0.72}, {"atom": "F", "depth_Å": -1.78, "off_the_line_by_Å": 1.49, "bonded_to": "1 Hf", "its_shortest_bond_Å": 1.88, "Bader_charge_e": -0.63}, {"atom": "Hf", "depth_Å": 0.0, "off_the_line_by_Å": 0.68, "bonded_to": "3 O and 5 F", "its_shortest_bond_Å": 1.88, "Bader_charge_e": 2.75}], "outcome_in_r²SCAN": "The Ar is reflected, and keeps 3.09 eV (12.3% of its energy). Nothing else leaves within 280 fs. Once relaxed, atoms of the slab that have moved by over 1 Å: 2 F (the deepest began 1.2 Å above the host's top), of which 1 took a like atom's place. The furthest move is 2.81 Å. Bonds between its remaining atoms that are broken: 4 Hf–F. New ones: 3 Hf–F (1.89 to 2.32 Å).", "the_trajectory_in_r²SCAN": {"fs": 280, "steps": 138, "the_projectile's_greatest_depth_Å": -2.21, "its_closest_approaches_Å": {"F": 1.73, "Hf": 2.44, "O": 2.81}, "what_came_clear": [{"what": "Ar", "through": "the top", "clear_after_fs": 175, "kinetic_energy_far_away_eV": 3.09, "degrees_from_the_normal": 53, "turned_by_degrees": 72, "cost_of_the_rest_of_its_way_when_taken_out_eV": 0.01}], "greatest_kinetic_energy_of_one_of_the_slab's_atoms_eV": {"O": {"in_the_trajectory": 1.42, "from_a_head-on_collision_of_two_free_atoms": 20.42}, "Hf": {"in_the_trajectory": 0.64, "from_a_head-on_collision_of_two_free_atoms": 14.94}, "F": {"in_the_trajectory": 8.53, "from_a_head-on_collision_of_two_free_atoms": 21.84}}, "where_the_energy_is_at_the_end_eV": {"the_motion_of_all_that_left": 3.09, "the_motion_of_all_that_stayed": 6.98, "potential_energy": 9.03, "taken_up_by_friction": 6.45, "lost_by_the_total's_error": -0.55}, "some_steps": {"columns": ["fs", "the projectile's depth, Å", "its kinetic energy, eV", "its nearest atom, Å", "the slab's kinetic energy, eV", "the potential energy, eV"], "rows": [[1.2, -5.04, 25.0, "F 3.28", 0.0, 0.0], [7.1, -4.67, 24.99, "F 2.97", 0.0, 0.01], [13.0, -4.29, 24.98, "F 2.78", 0.0, 0.04], [18.9, -3.92, 24.96, "F 2.74", 0.0, 0.07], [24.8, -3.56, 24.82, "F 2.55", 0.0, 0.2], [30.8, -3.2, 24.14, "F 2.19", 0.04, 0.87], [36.8, -2.87, 22.97, "F 2.05", 0.32, 1.75], [42.9, -2.57, 21.88, "F 2.14", 0.86, 2.3], [57.5, -2.21, 14.06, "F 2.02", 6.02, 4.98], [66.9, -2.23, 7.55, "F 1.73", 6.35, 11.24], [80.7, -2.45, 3.24, "F 2.41", 13.24, 8.61], [130.1, -3.59, 3.11, "F 3.13", 8.09, 12.47], [165.5, -4.41, 3.1, "F 3.53", 9.31, 10.15], [207.5, null, null, null, 10.06, 8.17], [249.5, null, null, null, 6.38, 10.49]]}}, "the_hardest_collision": {"about": "The step with the greatest force on the projectile, before anything had left. Its potential energy counts from the slab at rest and the projectile far away, and is a single point in each method on r²SCAN's structures.", "fs": 66.9, "depth_Å": -2.23, "nearest_atom": "F", "distance_Å": 1.73, "r²SCAN_force_eV_per_Å": 16.5, "the_projectile's_kinetic_energy_eV": 7.55, "potential_energy_eV": {"r²SCAN": 11.24, "r²SCAN+rVV10": 11.02, "PBEsol": 10.64, "RPBE": 12.06}, "the_methods'_spread": "1.42 eV, which is 6% of the impact's energy"}, "afterwards": {"about": "The slab was relaxed in r²SCAN to forces of 0.06 eV/Å, which can leave a few tenths of an eV of strain. The lasting energy is that of this slab, and of each atom or group that was taken out, relaxed and at rest, over the untouched slab's and the free projectile's. The other methods' are single points on r²SCAN's structures. Each atom's places are those of its periodic image that began nearest the first contact, which needn't be the one that was pushed.", "lasting_energy_eV (negative is downhill)": {"r²SCAN": 0.63, "r²SCAN+rVV10": 0.65, "PBEsol": 0.57, "RPBE": 0.58}, "methods_on_its_sign": "they agree", "starting_places_with_no_like_atom_within_1_Å": "1 F", "the_furthest_moves_of_over_1_Å": ["F from 4.57 2.87 1.78 to 7.14 3.82 1.17", "F from -4.45 3.48 1.19 to -2.27 2.54 1.62"]}, "starting_structure": {"about": "36 atoms at and beneath the first contact, relaxed in r²SCAN. All places are in Cartesian Å, with x and y from the aim, and z from the host's top. The line of flight crosses x = y = 0 at z = 3.78.", "cell": [[11.87, 0.0, 0.0], [-4.945, 11.033, 0.0], [0.0, 0.0, 24.8]], "r²SCAN_gap_on_these_k-points_eV": 5.22, "atoms": ["F -1.70 -0.81 1.78", "F 4.57 2.87 1.78", "F 1.16 -0.20 1.19", "F -0.46 1.90 0.96", "F 2.11 2.40 0.89", "F -0.28 -2.50 0.64", "F 0.38 4.85 0.64", "F -2.98 0.86 0.33", "F 2.62 -2.82 0.33", "F 3.28 4.54 0.33", "Hf -2.03 -1.33 0.00", "Hf 4.23 2.35 0.00", "O 3.40 0.52 -0.09", "O -2.21 4.19 -0.09", "Hf 1.31 0.96 -0.29", "Hf -1.79 2.32 -0.48", "Hf 3.82 -1.36 -0.48", "F -0.73 0.26 -0.72", "Hf 0.86 -2.87 -0.98", "Hf 1.52 4.49 -0.98", "F 0.21 2.77 -1.08", "O 1.75 -1.01 -1.21", "O 2.67 2.75 -1.43", "O -3.60 -0.93 -1.43", "O -0.89 -2.08 -1.71", "O -1.79 1.91 -2.42", "O 3.82 -1.77 -2.42", "O 1.02 0.95 -2.73", "O 1.15 -2.78 -3.07", "Hf 2.12 -0.83 -3.35", "Hf 2.31 2.51 -3.55", "O 3.41 0.72 -3.54", "O -2.01 -0.53 -3.78", "Hf -0.72 1.02 -3.97", "O 0.25 2.97 -4.25", "O 0.38 -0.76 -4.59"]}, "notes_on_the_results": {"doubts": ["The total energy rose by up to 0.55 eV (2% of the impact's energy)."]}, "run_times": ["r²SCAN relaxation in VASP (132 atoms): 1,731 s on 32 vCPUs (AMD EPYC).", "single points of a free atom or molecule in VASP, in several spin states (r²SCAN) (1 atoms): 32 s on 16 vCPUs (AMD EPYC).", "a leg of a r²SCAN trajectory in VASP, 2 runs (133 atoms): 4,169 to 7,264 s each on 32 vCPUs (AMD EPYC).", "r²SCAN relaxation in VASP, after an impact (132 atoms): 4,472 s on 32 vCPUs (AMD EPYC).", "single points in VASP (r²SCAN, r²SCAN+rVV10, PBEsol, RPBE), 3 runs (132 to 133 atoms): 383 to 671 s each on 32 vCPUs (AMD EPYC, Intel Xeon).", "single points of a free atom or molecule in VASP, in several spin states (r²SCAN, r²SCAN+rVV10, PBEsol, RPBE) (1 atoms): 54 s on 16 vCPUs (AMD EPYC).", "r²SCAN single point in VASP, with Bader's charges by critic2 (132 atoms): 262 s on 32 vCPUs (AMD EPYC)."]}